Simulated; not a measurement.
{"formula": "CoPd2Pt5", "space_group": "I4/mmm", "property": "magnetic ground state among collinear orders", "method": {"name": "r²SCAN", "program": "dft", "known_error": "On metals of V to Ni other than oxides and halides in our tests, it told rightly whether a magnet has a net moment or is an antiferromagnet in 82 of 96, made strong magnets' net moments 14% too large on average, and gave moments to 13 of 22 that have no magnetic order. Its competing phases and elements may have used any of our builds. Put on one zero, their energies agreed within 0.13 meV per atom in nine of ten, but about one magnetic run in fifty ended in another state."}, "notes": ["The moments are spins alone, and a site's is that within a sphere whose radius is about 0.4 of its atom's shortest bond.", "A label such as Pt2 counts that element's sites, in the structure's order.", "The values with spin–orbit coupling rest on a further run, with no atom moved and the spins started along c. All the others leave it out.", "Plain r²SCAN's moments in the antiferromagnetic metals that we tested were about right where the measured ones are large, but 1 to 2 μB too high where those are about 2 μB or less. Plain r²SCAN also gives moments, small or large, to many metals that have no magnetic order."], "caution": "Some of these results are doubtful; see the notes after them.", "structure": {"cell": {"a": 3.887, "c": 15.661}, "sites": [["Co", "2a", 0, 0, 0], ["Pd", "4e", 0, 0, 0.2529], ["Pt", "2b", 0, 0, 0.5], ["Pt", "8g", 0, 0.5, 0.1211]], "relaxed_in": "r²SCAN", "starting_structure": "a guess, made by putting other elements into another crystal's structure, and relaxing or resizing it with learned potentials"}, "values": {"magnetic_order": "antiferromagnetic", "kind_of_order_is_decided_in_this_method": true, "net_moment_μB_per_formula_unit": 0.0, "site_moments_μB": {"Co": [2.34, -2.34], "Pt2": [0.06, -0.06, 0.01, -0.01]}, "with_spin_orbit": {"sizes_of_spin_moments_μB": {"Co": 2.32}}, "without_it_on_the_same_k_points": {"sizes_of_spin_moments_μB": {"Co": 2.34}}, "list_of_orders": [{"order": "the ground state's order (spins opposed in half of the Co–Co pairs at 3.88 Å and half at 8.31 Å)", "energy_meV_per_magnetic_atom": -36}, {"order": "parallel spins", "energy_meV_per_magnetic_atom": 0}, {"order": "spins opposed in all of the Co–Co pairs at 3.88 Å and half at 8.31 Å", "energy_meV_per_magnetic_atom": 17.1}, {"order": "spins opposed in none of the Co–Co pairs at 3.88 Å and all at 8.31 Å", "energy_meV_per_magnetic_atom": 42}]}, "ground_state": {"method": "r²SCAN", "program": "dft", "energy_above_hull_meV_per_atom": 0}, "notes_on_the_results": {"notes": ["By their coarse meshes of k-points, the list's energies can be several meV off.", "Spins are opposed in half of the Co–Co pairs at 3.89 Å and in all at 5.50 Å. The spins form alternating (101) layers, 3.8 Å apart.", "This is the lowest state found from five collinear starts. The list's distances and energies, per Co, are from rougher runs with fewer k-points, on the structure relaxed from parallel spins. With the two compared states relaxed and with the full k-points, this state lies 31 meV per Co below parallel spins. The list leaves out the state without moments, which lies at +1128.", "By our own fit to the orders' energies, the couplings compete. So a non-collinear order, which this search leaves out, may be lower."]}}